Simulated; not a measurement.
{"formula": "Mn5S6", "space_group": "P-31c", "property": "Bader charges", "method": {"name": "r²SCAN, with Bader's analysis of the density", "program": "our DFT code", "known_error": "In our tests on over 100 crystals, our DFT code's and VASP's mean charges of an element differed by 0.01 e in the median, and by about 0.3 e at most, in perchlorates, where our DFT code's match a calculation with all the electrons."}, "notes": ["A Bader charge is not an oxidation state: in a salt it's usually smaller, and in an alloy it also counts how the atoms share the space.", "Our own script averages the atoms' charges, and gives any maximum of the density on a bond between two like atoms of a non-metal or metalloid to those atoms.", "Electrons between the atoms, as in an electride, count as an atom's unless the density has a maximum there.", "The remaining notes are on the crystal's structure and ground state.", "Without a U, r²SCAN can turn an insulating sulfide or selenide with moments into a metal, as r²SCAN did GaV₄S₈ in our tests, though most such metals had no gap in HSE06 either.", "r²SCAN can give a metal moments that are too large, or that the real one lacks, and can choose the wrong order.", "r²SCAN's large moments on Mn made several metals' volumes over 5% too large in our tests."], "caution": "The crystal's structure or ground state is in some doubt; see the notes after the results.", "structure": {"cell": {"a": 6.178, "c": 11.762}, "sites": [["Mn", "2a", 0, 0, 0.25], ["Mn", "2b", 0, 0, 0], ["Mn", "2c", "1/3", "2/3", 0.25], ["Mn", "4f", "1/3", "2/3", 0.5136], ["S", "12i", 0.0133, 0.3362, 0.1215]], "relaxed_in": "r²SCAN", "starting_structure": "a guess, made by putting other elements into another crystal's structure, and relaxing or resizing it with learned potentials"}, "values": {"mean_charges_e": {"Mn": 1.3, "S": -1.08}, "mean_basin_volumes_Å3": {"Mn": 10.6, "S": 23.6}}, "ground_state": {"method": "r²SCAN", "program": "our DFT code", "energy_above_hull_meV_per_atom": 43, "magnetic_order": "antiferromagnetic", "kind_of_order_is_decided_in_this_method": false}, "notes_on_the_results": {"notes": ["The remaining notes are on the crystal's structure and ground state.", "The magnetic order is undecided, since the lowest states are too close to rank with confidence.", "The magnetic order is in doubt, since the runs that ranked the orders may have filled the orbitals differently.", "In its magnetic order, a distortion strains the crystal by up to 1.9% and shifts atoms by up to 0.07 Å, which is averaged out in the structure that is given."]}, "run_times": {"this_property": ["Our DFT code, r²SCAN single point with Bader charges (44 atoms, 160 k-points, spin-polarised): 7.4 min on 16 vCPUs (Intel Xeon)."]}}